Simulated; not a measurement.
{"formula": "HfS2", "space_group": "P-3m1", "property": "pair of antisites", "of": {"defect": "Hf and S on each other's sites", "ends_as": "another defect, in which an exchanged atom lies far from the site that it was given", "charge": 0}, "method": {"name": "r²SCAN+rVV10 supercell, relaxed in a fixed cell", "program": "dft", "known_error": "It wasn't checked against measurement; in seven tests a larger cell changed it by up to 0.34 eV, and may change it by more where the two atoms aren't neighbours or leave their sites."}, "notes": ["Two nearby atoms of unlike elements, from among Hf and S, were exchanged in a supercell of 72 atoms that repeats every 11.8 Å, and all atoms were relaxed in the fixed cell.", "This functional tends to spread electrons that may really be localised, with a distortion and a deep level, and no starting structure was made to localise one.", "Only the neutral defect was calculated, though in a crystal with a gap a charged one may cost less.", "The values leave out spin–orbit coupling.", "The remaining notes are on the crystal's structure and ground state.", "A crystal with this formula and space group has been made, but this one began from another, predicted structure, and needn't have the same arrangement of atoms.", "The gap in r²SCAN+rVV10 is typically 20 to 30% too narrow, by our tests."], "caution": "The crystal's structure or ground state is in some doubt; see the notes after the results.", "structure": {"cell": {"a": 3.63, "c": 5.88}, "sites": [["Hf", "1a", 0, 0, 0], ["S", "2d", "1/3", "2/3", 0.2446]], "relaxed_in": "r²SCAN+rVV10", "starting_structure": "a guess, made by putting other elements into another crystal's structure, and relaxing or resizing it with learned potentials"}, "values": {"energy_to_exchange_two_nearby_atoms_eV": 10.07}, "ground_state": {"method": "r²SCAN+rVV10", "program": "dft", "energy_above_hull_meV_per_atom": 0, "magnetic_order": "none"}, "notes_on_the_results": {"notes": ["The cheapest pair that stays exchanged is Hf–S (4.91 Å), whose exchange takes 10.07 eV.", "The exchanged S ends 1.4 Å and the exchanged Hf ends 1.7 Å from the site that it was given, so the energy is that of what the swap turns into, and not of a plain pair of antisites. The distances that shorten by 0.4 Å or more, to under 3.6 Å, are 3 Hf–S from 3.66 to 2.39 Å and 2 Hf–Hf from 4.91 to 3.59 Å. Besides, 1 S and 1 Hf move by 1.4 to 1.7 Å.", "The crystal's gap in r²SCAN+rVV10 is 1.33 eV, and the swap leaves 2.0 electrons in it, about 0.4 eV above the valence band, and 2.0 electrons in the conduction band or near it. Further filled levels lie up to about 0.2 eV above the valence band. Electrons or holes crowd the band of so small a cell, and an estimate of that, 0.03 eV, has been taken off the energy. Even so, the swap's energy can lie 0.5 eV from a lone one's.", "A learned potential (PET-OMat) gave DFT its first guesses, and found no other low minimum by pushing the atoms around this pair, leaving aside any in which it goes back. Also relaxed: Hf–S (4.43 Å), 0.18 eV higher. Hf–S (2.54 Å) doesn't count, since on relaxing one of the two atoms goes back to its own site. The relaxation kept any symmetry that the pair has, which may be all that stops its atoms from going back.", "The remaining notes are on the crystal's structure and ground state.", "The crystal's relaxation began in space group P-3m1 with 9 atoms in the primitive cell, and ended within 0.03 Å of a smaller cell in that group.", "Only estimates put some other structures of this formula higher, so one may still be lower. They rest on stored DFT results in the DFT code's r²SCAN, shifted by a fit to the scale of the DFT code's r²SCAN+rVV10. Only the shift depends on structures that a learned potential relaxed."]}, "run_times": {"this_property": ["The learned potential PET-OMat, relaxations of a supercell with an antisite pair, 2 runs (72 atoms): 42 s (1 defect position) and 1.8 min (2 defect positions) on 16 vCPUs (AMD EPYC).", "r²SCAN+rVV10 relaxation in a fixed cell, 5 runs (72 atoms, 2×2×2 k-mesh): from 58 s (6 steps) to 5.1 min (24 steps) on 16 vCPUs (AMD EPYC), summing to 13 min.", "r²SCAN+rVV10 single point, 7 runs (72 atoms): from 52 s (12 k-points) to 94 s (2×2×2 k-mesh, spin-polarised) on 16 vCPUs (AMD EPYC), summing to 8.7 min.", "r²SCAN+rVV10 single point, 2 runs (3 atoms): 5 s (192 k-points) and 6 s (288 k-points) on 4 vCPUs (AMD EPYC).", "Together these used 6.6 vCPU-hours.", "Its runs, timed or not, include those on the perfect crystal."]}}